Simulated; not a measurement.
{"material": "R-3m PtCoO₂(0001) on Fm-3m CaF₂(111)", "family": "metals on semiconductors and insulators", "design": {"substrate": "CaF2", "film": "PtCoO2", "fit": 1}, "method": "One abrupt interface between two stoichiometric slabs in vacuum, at 0 K, with the film strained to the substrate. Each crystal was relaxed beforehand in r²SCAN+rVV10 in VASP. The learned potential PET-MAD ranked its faces and endings, and with D3 chose the arrangement, and but for a ferromagnet set the film's thinning and inner displacements and each slab's far face, which DFT holds as they are. r²SCAN+rVV10 in our DFT code (PAW, 480 eV, dipole correction) relaxed up to 6 Å on each side of the interface, and the same atoms of each slab alone, for up to three pairs of endings. The values are those of the pair with the highest work of separation less what its two cuts cost in the potential. Band edges are those of the unstrained bulk crystals in HSE06, plus any spin–orbit shift from r²SCAN in VASP, lined up by the atoms' potentials in each slab's middle, and followed to the interface along any field there.", "check_against_measurements": {"summary": "The barriers were compared with published measurements on 249 pairs, whatever face was measured and with a pair's two barriers related by its measured gap, and were 0.45 eV off for electrons and 0.53 for holes (root mean square), with the largest misses on wide gaps. Their differences between two substrates under one metal beat predicting none, though for electrons only narrowly without the gaps of over 5 eV, but those between two metals on one substrate didn't: they were 0.44 eV off against 0.38, though 70% of those measured at 0.2 eV or more had the right sign. The works were compared with those of 62 pairs, mostly from liquid drops on ceramics or glass and then raised by 28% (the median by which the solid metals' calculated surface energies exceed their liquids' measured surface tensions), and were 0.76 J/m² too high on average, most of all on nitrides, SiC and diamond, and their differences were worse than predicting none (1.04 against 0.54 J/m²). The dipole is unchecked. Where two metals' barriers were calculated to differ by 0.65 eV or more, the measured difference was typically a third of that, so a ranking of metals is the calculation's, and may not hold in real contacts. The 25 electron barriers that were calculated at 0.6 eV or less, with 1.5 eV or more for holes, were 0.5 eV too low on average. About a fifth of the library was added after this comparison: most of its magnets, ordered alloys and semimetals, every crystal of over 24 atoms, and those with Pr, Nd or a noble gas. Eleven electron barriers with those metals, seven of them Cr's, were then 0.77 eV off, or 0.43 without Cr on BN, which was 2.2 eV too low. Three more were stopped unfinished.", "properties": {"electron barrier": {"bar": "missed, with an error in a change of substrate of 0.63 eV, against a bar of 0.40 and 1.31 for predicting no change", "least_change_taken_as_resolved": "0.65 eV"}, "hole barrier": {"bar": "missed, with an error in a change of substrate of 0.80 eV, against a bar of 0.40 and 1.71 for predicting no change", "least_change_taken_as_resolved": "0.8 eV"}}, "failed": {"a barrier's change between two metals on one substrate": "an error of 0.44 eV, against a bar of 0.40 and 0.38 for predicting no change", "work of separation": "an error in a change of 1.04 J/m², against a bar of 0.45 and 0.54 for predicting no change"}}, "known_limit": "Against measurements of liquid metals on crystals with a gap, this method's works of separation did worse than predicting no change. They are those of ideal, clean faces, and can be many times the measured ones, above all on diamond, SiC and nitrides. Where a line on other endings gives only their values, their warnings weren't printed. Such an ending may have a field, charge in its bands, next to no gap or rearranged atoms, as about half of those in a test of junctions did. Our DFT code often warns that a k-mesh, which is shifted off Γ, lacks the crystal's symmetry. For 107 bulk crystals with that warning, the HSE06 gaps were within 0.1 eV of VASP's. Its effect on the slabs is untested.", "warnings": ["Nothing tests whether the two crystals would react, or whether this interface could be grown. Other faces, endings or oxygen contents can give very different values."], "substrate": {"formula": "CaF2", "space_group": "Fm-3m", "lattice_lengths_A": [5.427, 5.427, 5.427], "face": "(111)", "cells_in_the_ending": 1, "outer_planes_before_relaxing": "F, Ca at 0.8 Å, F at 1.6 Å", "hse06_gap_eV": 9.49, "spin_orbit_coupling_included": false, "bare_ionisation_energy_eV": 9.65, "bare_electron_affinity_eV": 0.16}, "film": {"formula": "PtCoO2", "space_group": "R-3m", "lattice_lengths_A": [2.815, 2.815, 17.819], "face": "(0001)", "cells_in_the_ending": 1, "outer_planes_before_relaxing": "Pt, O at 2.0 Å, Co at 3.0 Å", "bare_work_function_eV": 4.99}, "fit": "7 cells of PtCoO₂(0001) on 4 of CaF₂(111), with [5-4-10] along [10-1], in 51.0 Å² and 128 atoms; the film is strained by +3.0% and +3.0% in the plane and −1.0% along its normal", "values": {"electron_barrier_eV": 3.23, "hole_barrier_eV": 6.26, "work_of_separation_J_per_m2": 1.14, "shortest_distance_across_A": 2.13, "interface_dipole_eV": 1.6}, "standard_errors": {}, "definitions": {"electron_barrier_eV": "The substrate's conduction edge less the Fermi level.", "hole_barrier_eV": "The Fermi level less the substrate's valence edge.", "work_of_separation_J_per_m2": "The energy to part the interface into two relaxed slabs, with the film still strained.", "shortest_distance_across_A": "The shortest distance between an atom of the substrate and one of the film.", "interface_dipole_eV": "How far joining raises the film's levels against the substrate's, from where a common vacuum level puts them."}, "search": ["the learned potential PET-MAD, with D3's dispersion, relaxed 32 placings of 2 pairs of endings, and has a work of separation of 1.38 J/m² for this one", "CaF₂ ends, before relaxing and in one cell of its face, in F, Ca at 0.8 Å, F at 1.6 Å", "PtCoO₂ ends, before relaxing and in one cell of its face, in Pt, O at 2.0 Å, Co at 3.0 Å"], "other_endings": ["in the same DFT with PtCoO₂ ending in O, Co at 1.0 Å, O at 1.9 Å, which ranks 0.86 J/m² behind: electron barrier 7.34 eV, hole barrier 2.15 eV, dipole +0.37 eV and work of separation 0.32 J/m²"], "bonding": "shortest distance across 2.13 Å (Pt–F, the film's atom first); contacts within 1.17 times their covalent radii and 0.7 Å of both atoms' shortest: Pt–F 7.8 per nm² at 2.13–2.16 Å, Pt–Ca 7.8 per nm² at 2.83–3.56 Å", "structure": {"cell_A": [[7.675, 0.0, 0.0], [-3.837, 6.647, 0.0], [0.0, 0.0, 43.2]], "symbols": "F Ca F F Ca F F Ca F F Ca F F Ca F F Ca F F Ca F F Ca F F Ca F F Ca F F Ca F F Ca F F Ca F F Ca F F Ca F F Ca F F Ca F F Ca F F Ca F F Ca F F Ca F F Ca F F Ca F F Ca F O Co O Pt O Co O Pt O Co O Pt O Co O Pt O Co O Pt O Co O Pt O Co O Pt O Co O Pt O Co O Pt O Co O Pt O Co O Pt O Co O Pt O Co O Pt O Co O Pt", "substrate_atoms": 72, "positions_from_the_learned_potential_A": [[0.0, 0.0, 7.04], [1.92, 1.11, 7.85], [0.0, 2.22, 8.64], [1.92, 1.11, 10.18], [-0.0, 2.21, 10.97], [3.84, 6.64, 11.76], [0.0, 2.22, 13.33], [0.0, 0.0, 14.11], [1.92, 1.11, 14.89], [0.0, 0.0, 16.46], [1.92, 1.11, 17.24], [0.0, 2.22, 18.03], [1.91, 1.11, 19.62], [-0.01, 2.21, 20.34], [-3.8, 6.6, 21.2], [-0.0, 2.2, 22.67], [-3.78, 6.63, 23.48], [1.85, 1.25, 24.36], [-1.91, 3.33, 7.04], [0.0, 4.43, 7.85], [-1.91, 5.54, 8.64], [0.0, 4.43, 10.18], [-1.92, 5.54, 10.97], [5.76, 3.32, 11.76], [-1.92, 5.54, 13.33], [-1.92, 3.32, 14.11], [0.0, 4.43, 14.89], [-1.92, 3.32, 16.46], [-0.0, 4.43, 17.24], [-1.92, 5.54, 18.03], [-0.0, 4.43, 19.65], [-1.92, 5.53, 20.35], [5.73, 3.35, 21.25], [-1.88, 5.5, 22.91], [5.77, 3.3, 23.59], [0.05, 4.2, 24.4], [3.84, 0.0, 7.04], [5.76, 1.11, 7.85], [3.84, 2.22, 8.64], [5.76, 1.11, 10.18], [3.83, 2.21, 10.97], [0.0, 6.64, 11.76], [3.84, 2.22, 13.33], [3.84, -0.0, 14.11], [5.76, 1.11, 14.89], [3.84, -0.0, 16.46], [5.76, 1.11, 17.24], [3.84, 2.22, 18.03], [5.76, 1.11, 19.65], [3.84, 2.22, 20.35], [3.78, 0.03, 21.23], [3.88, 2.22, 22.87], [3.85, 0.02, 23.56], [6.06, 1.1, 24.42], [1.92, 3.33, 7.04], [3.84, 4.43, 7.85], [1.92, 5.54, 8.64], [3.84, 4.43, 10.18], [1.92, 5.54, 10.97], [1.92, 3.32, 11.76], [1.92, 5.54, 13.33], [1.92, 3.32, 14.11], [3.84, 4.43, 14.89], [1.92, 3.32, 16.46], [3.84, 4.43, 17.24], [1.92, 5.54, 18.03], [3.84, 4.43, 19.62], [1.91, 5.55, 20.35], [1.96, 3.32, 21.17], [1.84, 5.59, 22.72], [1.89, 3.32, 23.41], [3.45, 4.58, 24.42], [0.92, 0.54, 36.16], [-2.37, 5.6, 35.32], [-1.82, 4.02, 34.36], [-1.82, 4.02, 32.39], [-1.81, 4.01, 30.39], [0.92, 0.53, 29.43], [-2.35, 5.59, 28.57], [-2.23, 5.45, 26.49], [-1.27, 2.44, 36.16], [6.95, 0.85, 35.32], [3.66, 5.92, 34.36], [3.66, 5.92, 32.39], [3.67, 5.93, 30.38], [-1.27, 2.44, 29.44], [6.93, 0.86, 28.47], [6.67, 0.94, 26.5], [2.02, 6.23, 36.16], [2.57, 4.65, 35.32], [3.11, 3.07, 34.36], [3.12, 3.07, 32.39], [3.1, 3.07, 30.38], [2.02, 6.24, 29.45], [2.58, 4.67, 28.48], [2.82, 4.68, 26.5], [4.21, 4.34, 36.16], [4.76, 2.75, 35.32], [5.31, 1.17, 34.36], [5.31, 1.17, 32.39], [5.32, 1.17, 30.39], [4.22, 4.34, 29.46], [4.76, 2.75, 28.59], [4.6, 2.68, 26.51], [3.66, 1.49, 36.16], [0.37, 6.55, 35.32], [0.92, 4.97, 34.36], [0.92, 4.97, 32.39], [0.94, 4.95, 30.38], [3.67, 1.48, 29.47], [0.38, 6.55, 28.61], [0.25, 6.58, 26.5], [-0.72, 5.29, 36.16], [-0.17, 3.7, 35.32], [0.37, 2.12, 34.36], [0.38, 2.12, 32.39], [0.38, 2.13, 30.36], [-0.71, 5.28, 29.47], [-0.16, 3.7, 28.48], [-0.04, 3.82, 26.49], [1.47, 3.39, 36.16], [2.02, 1.8, 35.32], [2.57, 0.22, 34.36], [2.57, 0.22, 32.39], [2.56, 0.22, 30.39], [1.48, 3.38, 29.42], [2.01, 1.79, 28.47], [1.91, 1.63, 26.48]], "relaxed_positions_A": [[0.0, 0.0, 7.04], [1.92, 1.11, 7.85], [0.0, 2.22, 8.64], [1.92, 1.11, 10.18], [-0.0, 2.21, 10.97], [3.84, 6.64, 11.76], [0.0, 2.22, 13.33], [0.0, 0.0, 14.11], [1.92, 1.11, 14.89], [0.0, 0.0, 16.46], [1.92, 1.11, 17.24], [0.0, 2.22, 18.03], [1.91, 1.11, 19.59], [-0.01, 2.21, 20.36], [-3.81, 6.61, 21.16], [-0.01, 2.2, 22.63], [-3.75, 6.63, 23.47], [1.83, 1.27, 24.3], [-1.91, 3.33, 7.04], [0.0, 4.43, 7.85], [-1.91, 5.54, 8.64], [0.0, 4.43, 10.18], [-1.92, 5.54, 10.97], [5.76, 3.32, 11.76], [-1.92, 5.54, 13.33], [-1.92, 3.32, 14.11], [0.0, 4.43, 14.89], [-1.92, 3.32, 16.46], [0.0, 4.43, 17.24], [-1.92, 5.54, 18.03], [0.0, 4.43, 19.6], [-1.91, 5.52, 20.38], [5.73, 3.33, 21.19], [-1.87, 5.49, 22.8], [5.74, 3.29, 23.65], [0.05, 4.18, 24.33], [3.84, 0.0, 7.04], [5.76, 1.11, 7.85], [3.84, 2.22, 8.64], [5.76, 1.11, 10.18], [3.83, 2.21, 10.97], [0.0, 6.64, 11.76], [3.84, 2.22, 13.33], [3.84, 0.0, 14.11], [5.76, 1.11, 14.89], [3.84, 0.0, 16.46], [5.76, 1.11, 17.24], [3.84, 2.22, 18.03], [5.76, 1.11, 19.6], [3.85, 2.21, 20.38], [3.8, 0.02, 21.15], [3.88, 2.21, 22.78], [3.86, 0.0, 23.58], [6.09, 1.08, 24.36], [1.92, 3.33, 7.04], [3.84, 4.43, 7.85], [1.92, 5.54, 8.64], [3.84, 4.43, 10.18], [1.92, 5.54, 10.97], [1.92, 3.32, 11.76], [1.92, 5.54, 13.33], [1.92, 3.32, 14.11], [3.84, 4.43, 14.89], [1.92, 3.32, 16.46], [3.84, 4.43, 17.24], [1.92, 5.54, 18.03], [3.84, 4.43, 19.58], [1.91, 5.55, 20.36], [1.95, 3.32, 21.13], [1.84, 5.59, 22.66], [1.89, 3.33, 23.4], [3.44, 4.6, 24.36], [0.94, 0.56, 36.08], [-2.35, 5.62, 35.24], [-1.8, 4.04, 34.28], [-1.8, 4.04, 32.31], [-1.8, 4.03, 30.32], [0.93, 0.55, 29.36], [-2.36, 5.6, 28.49], [-2.2, 5.5, 26.42], [-1.25, 2.46, 36.08], [6.97, 0.88, 35.24], [3.68, 5.94, 34.28], [3.68, 5.94, 32.31], [3.68, 5.95, 30.31], [-1.26, 2.46, 29.37], [6.93, 0.88, 28.39], [6.64, 0.94, 26.44], [2.03, 6.26, 36.08], [2.58, 4.67, 35.24], [3.13, 3.09, 34.28], [3.13, 3.09, 32.31], [3.11, 3.09, 30.3], [2.03, 6.26, 29.38], [2.6, 4.69, 28.4], [2.86, 4.7, 26.44], [4.23, 4.36, 36.08], [4.77, 2.77, 35.24], [5.32, 1.19, 34.28], [5.32, 1.19, 32.31], [5.33, 1.2, 30.32], [4.24, 4.36, 29.4], [4.78, 2.78, 28.5], [4.56, 2.64, 26.41], [3.68, 1.51, 36.08], [0.39, 6.57, 35.24], [0.94, 4.99, 34.28], [0.94, 4.99, 32.31], [0.96, 4.97, 30.31], [3.68, 1.51, 29.39], [0.4, 6.57, 28.53], [0.2, 6.6, 26.4], [-0.71, 5.31, 36.08], [-0.16, 3.72, 35.24], [0.39, 2.14, 34.28], [0.39, 2.14, 32.31], [0.4, 2.15, 30.29], [-0.7, 5.31, 29.4], [-0.15, 3.73, 28.4], [-0.03, 3.84, 26.44], [1.49, 3.41, 36.08], [2.03, 1.83, 35.24], [2.58, 0.24, 34.28], [2.58, 0.24, 32.31], [2.56, 0.24, 30.31], [1.49, 3.4, 29.34], [2.02, 1.81, 28.38], [1.89, 1.65, 26.41]], "largest_force_eV_per_A": 0.032}, "run_times": ["structure search with the learned potential PET-MAD and D3 (128 atoms): 289 s on 16 vCPUs (AMD EPYC).", "r²SCAN+rVV10 potentials and edges of a bulk crystal in our DFT code (3 atoms): 9 s on 16 vCPUs (Intel Xeon).", "HSE06 band edges of a bulk crystal in our DFT code (3 atoms): 5 s on 16 vCPUs (Intel Xeon).", "r²SCAN+rVV10 relaxation of a slab in our DFT code, 5 runs (56 to 128 atoms): 78 to 1,785 s each on 16 vCPUs (AMD EPYC, Intel Xeon).", "r²SCAN+rVV10 single point of a slab in our DFT code, 5 runs (56 to 128 atoms): 70 to 472 s each on 16 vCPUs (AMD EPYC, Intel Xeon)."]}